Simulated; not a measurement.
{"property": "structure and energy of a dislocation's core", "host": "SiC", "host_structure": "zinc-blende", "dislocation": "perfect screw dislocation", "burgers_vector": "1/2⟨110⟩, 3.08 Å long", "line": "⟨110⟩", "form": "a bonding from a further search, split or spread over 6 Å", "series": "The perfect screw dislocation by host and by form, and the dislocations of 3C-SiC.", "cell": "A periodic cell of 288 atoms, 6.2 Å long along the line, has two straight dislocations of opposite sign. Each lies 15 Å from the nearest other, and the cell was strained to cancel its mean stress, except along the line. They were begun undissociated, and the cell is too small for widely split partials.", "method": "Plane-wave PAW DFT, at 0 K, with no vibrations or spin–orbit coupling. Every run has a cutoff of 330 eV (the middle of its fade, and below the program's default for many elements) and Gaussian smearing of 0.01 eV. r²SCAN relaxed the structures, at its own lattice. The values in HSE06 and a dielectric-dependent r²SCAN hybrid (15.3% exact exchange, which is 1/ε∞ in r²SCAN) are single points on those. Each supercell's energy follows the DFT code's search for lower electronic states, magnetic ones included. Forces are under 0.005 eV/Å on a 1×1×2 k-mesh that is shifted by a quarter step. The final energies and bands are on Γ-centred meshes, of 1×1×6 in r²SCAN, and 1×1×4 in HSE06 and the dielectric-dependent r²SCAN hybrid.", "search": "Classical potentials, fitted to other crystals of this sort or to this one, relaxed 7580 starts from elasticity, some after heating. DFT relaxed 2 of their low or well-known forms. It also relaxed 3 from further searches in this crystal or its relatives, by DFT or with a potential's help. The learned potential PET-MAD then relaxed 320 random leaps from the lowest, and DFT relaxed none of its other forms. Only neutral, stoichiometric cells of this period were tried.", "definition": "Energies are for each Å of one dislocation, as the mean of the two. The excess is over the same atoms in the perfect crystal, and depends on this cell. The core's energy is that less the array's anisotropic elastic energy, such that a lone dipole of width d along x has 2 E_core + 2 K ln(d/b). So it depends on the choice of b as the core's radius. The excess volume is the cell's over the crystal's for the same atoms, at the crystal's length along the line. Forms are compared by the core's energy, with r²SCAN's elastic energies in every method.", "known_errors": "This kind of calculation missed its check against measurements. Only 4 of 11 HSE06 level depths were within a factor of 1.5 (median error 61%), and those of partials in CdTe, ZnSe and GaN, which charge each other in these cells, were 680–850% too deep. r²SCAN matched 9 of 11 imaged forms, no better than guessing, missing AlN's edge and GaN's mixed core. Two spacings in CdTe were 1% and 11% too wide. Energies and bond lengths are unchecked. For the lowest forms of 12 partials and Lomer dislocations, a cell with 1.8 times the atoms changed the core's energy by 0.005 eV/Å (2%) on average, and the array's HSE06 gap by 0.05 eV (5%). Split and metallic cores can change several times as much. In 19 random cases, twice as many leaps from another seed found a lower form twice, by up to 0.015 eV/Å (4%), and once missed the first search's, by 0.07 eV/Å (12%). In 58 tests of r²SCAN, PBEsol and RPBE on small cells, these settings gave forces within 0.5% of those at 600 eV with the default cores.", "doubts": ["Some of these results are doubtful; see the notes after them."], "excess_energy_eV_per_ang": {"r²SCAN": 1.943, "HSE06": 1.92, "dielectric-dependent r²SCAN hybrid": 2.007}, "agreement": "They span 0.087 eV/Å, or 4% of their mean size.", "in_r²SCAN": {"core_energy_eV_per_ang": 0.965, "elastic_energy_eV_per_ang": 0.978, "prefactor_K_eV_per_ang": 0.899, "excess_volume_ang3_per_ang": 2.3, "crystal": {"lattice_ang": {"a": 4.356}, "stiffness_GPa": {"C11": 413, "C12": 134, "C44": 260}}}, "forms": {"energy_over_r²SCAN's_lowest_form_eV_per_ang": {"a bonding from a further search, split or spread over 6 Å": {"r²SCAN": 0.0, "HSE06": 0.0, "dielectric-dependent r²SCAN hybrid": 0.0}, "glide set, reconstructed with a double period": {"r²SCAN": 0.054, "HSE06": 0.061, "dielectric-dependent r²SCAN hybrid": 0.059}, "shuffle set, in the middle of a six-membered ring (rings as seen along the line)": {"r²SCAN": 0.234, "HSE06": 0.246, "dielectric-dependent r²SCAN hybrid": 0.241}}, "agreement": "No method puts another form more than 0.005 eV/Å below r²SCAN's lowest."}, "Kohn_Sham_levels": {"about": "In eV above the perfect crystal's valence edge, as the potential at the atoms farthest from the cores places it, and at the mesh's k-points. Each lowest_empty_level includes any fall that r²SCAN finds on a mesh with 3×3 points across the line, which catches valleys away from Γ. They include the shifts from the array's strain. Where has_gap is false, bands overlap or are partly filled. bands has up to four filled and four empty ones that reach into the gap (in a magnetic cell each is one spin's), each as its lowest and highest level, its filling, and at its end nearest mid-gap its shares within 2.3 bonds of each core (where an even spread gives 0.13).", "r²SCAN": {"crystal's_gap": 1.72, "highest_filled_level": 0.4, "lowest_empty_level": 1.8, "has_gap": true}, "HSE06": {"crystal's_gap": 2.23, "highest_filled_level": 0.44, "lowest_empty_level": 2.32, "has_gap": true, "bands": [[-0.11, 0.06, 1.0, 0.25, 0.25], [-0.07, 0.12, 1.0, 0.1, 0.1], [0.12, 0.41, 1.0, 0.44, 0.4], [0.24, 0.44, 1.0, 0.4, 0.44]]}, "dielectric-dependent r²SCAN hybrid": {"crystal's_gap": 2.6, "highest_filled_level": 0.45, "lowest_empty_level": 2.69, "has_gap": true}}, "structure_in_r²SCAN": {"about": "z is along the line, and y normal to {111}. The atoms nearest to a core are given as element, x, y and z in Å from its middle, and Löwdin charge in e (less the cell's mean). Atoms count as bonded within 1.2 times the crystal's bond, and like ones that share no unlike neighbour within 1.22 times their covalent radii's sum and 1.4 bonds (1.5 if both lack a neighbour).", "cell_ang": [[16.49, -15.13, 1.54], [15.76, 15.13, -1.54], [0.0, 0.0, 6.16]], "one of the two cores": {"period_ang": 6.16, "in_6.16_ang_of_line": {"rings_of_3_4_5_or_7_atoms": {"5": 6}, "atoms_without_their_four_usual_neighbours": {"C bonded to 1 C and 3 Si": 2, "Si bonded to 3 C and 1 Si": 2}}, "shortest_and_longest_bonds_ang": {"Si–C": [1.82, 2.03], "C–C": [1.72, 1.72], "Si–Si": [2.38, 2.38]}, "least_and_greatest_bond_angle_deg": [88, 128], "least_and_greatest_Voronoi_volume_percent_over_the_crystal's": [-5.7, 14.1], "atoms": ["Si 0.25 0.28 2.43 1.06", "Si 0.27 0.29 5.70 1.03", "C -0.50 -0.33 4.07 -1.02", "C -0.82 -0.31 0.96 -1.06", "C 1.82 -0.52 0.30 -0.77", "C 1.83 -0.51 2.02 -0.77", "C 0.49 2.18 5.46 -1.04", "C 0.47 2.18 2.36 -1.04", "Si -2.18 0.53 3.93 0.74", "Si -0.84 -2.21 3.88 1.03", "Si -2.31 0.54 1.56 0.78", "Si -0.93 -2.20 0.80 1.05", "C -0.02 -2.88 5.49 -1.04", "C -0.02 -2.89 2.36 -1.05", "Si -0.41 2.87 0.87 1.05", "Si -0.38 2.88 3.96 1.05", "Si 1.78 -2.31 5.75 1.02", "Si 1.77 -2.33 2.49 1.04", "C -2.16 2.37 4.17 -1.06", "C -2.21 2.34 1.08 -1.06", "Si 3.41 0.23 2.92 1.00", "Si 3.47 0.25 0.01 1.05", "Si 2.31 2.73 5.12 1.02", "Si 2.30 2.75 2.03 1.03"]}}, "notes_on_the_results": {"doubts": ["A core is split or spread over 6 Å, so its parts lie nearer to the other dislocation than its middle does, and its energy depends on this cell more than a compact one's.", "The lowest form here is split into two 30° partials, side by side. "]}, "run_times": ["r²SCAN relaxations of a clean dipole's atoms and cell, in the DFT code, 3 runs (288 atoms): 311 to 423 s each on 8 vCPUs (AMD EPYC).", "r²SCAN band edges of a clean dipole, in the DFT code, 2 runs (288 atoms): 74 to 90 s each on 16 vCPUs (Intel Xeon).", "r²SCAN band edges of a clean dipole, in the DFT code (288 atoms): 270 s on 60 vCPUs (Intel Xeon).", "r²SCAN single point of a clean dipole, with a search for lower electronic states, in the DFT code (288 atoms): 501 s on 8 vCPUs (Intel Xeon).", "HSE06 single point of a clean dipole, with a search for lower electronic states, in the DFT code (288 atoms): 873 s on 16 vCPUs (Intel Xeon).", "dielectric-dependent r²SCAN hybrid single point of a clean dipole, with a search for lower electronic states, in the DFT code (288 atoms): 1,633 s on 16 vCPUs (Intel Xeon).", "a search for other forms of the cores, with the learned potential PET-MAD, 2 runs (288 atoms): 477 to 848 s each on 16 vCPUs (AMD EPYC, Intel Xeon).", "r²SCAN single point of the perfect supercell, with a search for lower electronic states, in the DFT code (288 atoms): 140 s on 8 vCPUs (AMD EPYC).", "HSE06 single point of the perfect supercell, with a search for lower electronic states, in the DFT code (288 atoms): 17 s on one H100.", "dielectric-dependent r²SCAN hybrid single point of the perfect supercell, with a search for lower electronic states, in the DFT code (288 atoms): 25 s on one H200."]}